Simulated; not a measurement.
{"property": "nucleation of a metal on a surface: a small cluster, flat against heaped", "metal": "Sn", "atoms": 5, "substrate": "Ag(111)", "series": ["Sn clusters on Ag(111), by the number of atoms", "Clusters of 5 atoms on Ag(111), by the metal", "Clusters of 5 Sn atoms, by the substrate"], "slab": "The slab was cut from the bulk crystal, and its lowest 32 atoms are held. Its cell has 64 atoms.", "method": "Plane-wave PAW DFT, with a dipole correction, a 3×3 k-mesh and 0.15 eV of Gaussian smearing, from which the energies are extrapolated to none. r²SCAN+rVV10 (cutoff 450 eV) chose the structures. RPBE (420 eV) and PBEsol (420 eV) relaxed those again wherever they give a value, with no wider search. Each of these has its own lattice constant. In the DFT code each final energy had a search for lower electronic states with collinear spins, which doesn't try every magnetic order. There is no spin–orbit, zero-point or thermal term, and no vibrations were calculated. The free atom is in each method's lowest state, which needn't be the real atom's.", "search": "The learned potentials PET-MAD-S v1.6.0 and PET-OMat-S v1.0.0 (with D3) relaxed 200 random, grown and altered starts, and any that split or came within 4.3 Å of its periodic image was dropped. r²SCAN+rVV10 at 450 eV on a 2×2 k-mesh shifted off Γ began to relax 14 of their low structures, and went on with 5, of which 4 had the full settings. A potential also chose some of the relaxations' steps, but every structure here ends on DFT's own forces (at most 0.06 eV/Å, or 0.08 in the other relaxed methods).", "definitions": "A cluster is heaped if an atom sits on top of others, or stands over 1.2 Å above one and clearly further from the slab, so an upright one counts. Any other is called flat, and can be tilted, puckered or even three-dimensional. Either may be a saddle. One under which a bond of the slab has parted counts apart, as reacted. Reactions, alloying and defects weren't searched for. But for their difference, the energies are of the lower of flat and heaped, and a positive binding is a gain.", "known_errors": "This method missed our own marks against measurements. In r²SCAN+rVV10, dimers' binding on metals had a median error of 47% (0.09 eV; always guessing the measured median gives 34%), too strong in 6 of 14, with the right sign in 10 of 11 changes over 0.1 eV. Lone atoms' binding, nearly all on metals, had a median error of 26% (0.53 eV; always guessing the measured median gives 15%), too strong in 21 of 26, with the right sign in 48 of 62 changes over 0.1 eV. Whether the flat cluster of six is the lower gave the observed wetting in 50 of 59 pairs, and wrongly said 'wets' in 9 and 'does not wet' in 0, while guessing that metals alone are wetted gets 50. No nitride, silica or passivated face was among these. A search of twice the effort from another seed, on 25 random pairs of this sort, ended over 0.1 eV lower for 8 of 129 structures and as much higher for 1 (by at most 1.2 eV, or 11% of that one's binding against free atoms). It found 6 forms that the first hadn't, and missed 3. With a denser mesh (and a metal one layer thicker) or a wider sheet, the binding per atom of 12 clusters of four against free atoms moved by at most 0.09 eV (2%). Heaped less flat moved by at most 0.11 eV (10% of its mean size), but for one case whose new search missed the lowest heap, by 2.0 eV.", "doubts": ["Some of these results are doubtful; see the notes after them."], "energies_eV": {"heaped less flat, for the whole cluster (positive if flat is lower)": {"r²SCAN+rVV10": 0.72, "RPBE": 0.51, "PBEsol": 0.78}, "binding per atom, against lone adatoms": {"r²SCAN+rVV10": 0.65, "RPBE": 0.61, "PBEsol": 0.61}, "binding of the last atom, against a lone adatom": {"r²SCAN+rVV10": 0.77, "RPBE": 0.71, "PBEsol": 0.72}, "binding per atom, against free atoms": {"r²SCAN+rVV10": 3.62, "RPBE": 2.85, "PBEsol": 3.8}, "binding against two clusters, of 3 and 2 atoms": {"r²SCAN+rVV10": 0.8, "RPBE": 0.73, "PBEsol": 0.84}}, "agreement_on_the_sign": {"heaped less flat, for the whole cluster (positive if flat is lower)": "all 3 methods agree", "binding per atom, against lone adatoms": "all 3 methods agree"}, "structures_in_r²SCAN+rVV10": {"surface_cell_ang": [[11.53, 0.0], [5.77, 9.99]], "flat": {"shape": "planar", "raised_atoms": 0, "distances_between_neighbours_ang": [2.95, 2.95, 3.04, 3.04, 3.09, 3.24, 3.25], "each_atom's_nearest_in_the_slab_ang": ["Ag 2.89, Ag 2.89, Ag 2.96", "Ag 2.82, Ag 2.93, Ag 3.02", "Ag 2.82, Ag 2.93, Ag 3.02", "Ag 2.86, Ag 2.91, Ag 2.95", "Ag 2.86, Ag 2.91, Ag 2.95"], "heights_over_the_clean_slab's_highest_atom_but_H_ang": [2.36, 2.39, 2.38, 2.36, 2.36], "largest_move_of_a_slab_atom_but_H_ang": 0.07, "bader_charge_e": 0.75, "atoms'_Hirshfeld_moments_muB": [0.0, 0.0, 0.0, 0.0, 0.0], "moment_of_the_cell_muB": 0.0, "work_function_eV": 4.39, "binding_within_the_cluster_lifted_off_and_frozen_eV": 10.88, "binding_of_that_frozen_cluster_to_the_slab_eV": 7.2, "distance_to_its_periodic_image_ang": 5.6, "atoms_from_its_middle_ang": ["Sn -1.05 0.60 -0.01", "Sn 2.20 0.51 0.02", "Sn 0.66 -2.16 0.01", "Sn 0.57 3.08 -0.01", "Sn -2.38 -2.03 -0.01"], "nearest_slab_atoms_ang": ["Ag 2.02 -2.83 -2.36", "Ag 3.46 -0.33 -2.36", "Ag 0.53 4.71 -2.35", "Ag -3.81 -2.81 -2.35", "Ag -0.95 2.24 -2.39", "Ag -2.41 -0.30 -2.40", "Ag 2.02 2.20 -2.37", "Ag -0.90 -2.85 -2.38", "Ag 0.52 -0.30 -2.36"]}, "heaped": {"shape": "three-dimensional", "raised_atoms": 1, "distances_between_neighbours_ang": [3.0, 3.0, 3.01, 3.01, 3.16, 3.17, 3.26, 3.26], "each_atom's_nearest_in_the_slab_ang": ["Ag 2.79, Ag 2.87, Ag 2.92", "Ag 2.80, Ag 2.85, Ag 2.92", "Ag 4.56", "Ag 2.79, Ag 2.87, Ag 2.92", "Ag 2.80, Ag 2.85, Ag 2.92"], "heights_over_the_clean_slab's_highest_atom_but_H_ang": [2.3, 2.29, 4.27, 2.3, 2.29], "largest_move_of_a_slab_atom_but_H_ang": 0.07, "bader_charge_e": 0.58, "atoms'_Hirshfeld_moments_muB": [0.0, 0.0, 0.0, 0.0, 0.0], "moment_of_the_cell_muB": 0.0, "work_function_eV": 4.45, "binding_within_the_cluster_lifted_off_and_frozen_eV": 10.96, "binding_of_that_frozen_cluster_to_the_slab_eV": 6.4, "distance_to_its_periodic_image_ang": 7.2, "atoms_from_its_middle_ang": ["Sn -2.20 0.56 -0.39", "Sn 0.62 2.18 -0.40", "Sn 0.00 0.00 1.58", "Sn -0.62 -2.19 -0.39", "Sn 2.20 -0.55 -0.40"], "nearest_slab_atoms_ang": ["Ag -0.72 -3.79 -2.67", "Ag -3.64 1.27 -2.67", "Ag 3.66 -1.27 -2.67", "Ag 0.73 3.80 -2.67", "Ag 0.73 -1.25 -2.75", "Ag -0.72 1.26 -2.75", "Ag 2.22 1.28 -2.67", "Ag -2.21 -1.27 -2.66"]}}, "lone_adatom": {"binding_against_the_free_atom_eV": {"r²SCAN+rVV10": 2.96, "RPBE": 2.24, "PBEsol": 3.19}, "in_r²SCAN+rVV10": {"each_atom's_nearest_in_the_slab_ang": ["Ag 2.74, Ag 2.74, Ag 2.74"], "heights_over_the_clean_slab's_highest_atom_but_H_ang": [2.12], "largest_move_of_a_slab_atom_but_H_ang": 0.07, "bader_charge_e": 0.33, "atoms'_Hirshfeld_moments_muB": [0.0], "moment_of_the_cell_muB": 0.0, "work_function_eV": 4.49}}, "free_atom's_unpaired_electrons": {"r²SCAN+rVV10": 2.0, "RPBE": 2.0, "PBEsol": 2.0}, "clean_slab_in_r²SCAN+rVV10": {"work_function_eV": 4.53}, "other_runs": "Those of the lone adatom, the clean slab and the other references are in this pair's record of two atoms, and each smaller cluster's in its own.", "notes_on_the_results": {"doubts": ["The program questioned the state or energy of the free atom in PBEsol (fractionally_occupied_shell)."]}, "run_times": ["search for a cluster's structures on the learned potential PET-MAD-S v1.6.0 (69 atoms): 429 s on 8 vCPUs (AMD EPYC).", "search for a cluster's structures on the learned potential PET-OMat-S v1.0.0 (69 atoms): 292 s on 8 vCPUs (AMD EPYC).", "r²SCAN+rVV10 points of a first look at a cluster (first steps chosen on PET-MAD-S v1.6.0, corrected to them), in the DFT code, 7 runs (69 atoms): 17 to 43 s each on one H100.", "r²SCAN+rVV10 points of a first look at a cluster (first steps chosen on PET-OMat-S v1.0.0, corrected to them), in the DFT code, 7 runs (69 atoms): 16 to 30 s each on one H100.", "r²SCAN+rVV10 points that relax a cluster, with the search for lower states (first steps chosen on PET-OMat-S v1.0.0, corrected to them), in the DFT code, 2 runs (69 atoms): 35 s each on one H100.", "r²SCAN+rVV10 points that relax a cluster, with the search for lower states (first steps chosen on PET-MAD-S v1.6.0, corrected to them), in the DFT code, 2 runs (69 atoms): 36 to 40 s each on one H100.", "RPBE points that relax a cluster, with the search for lower states (first steps chosen on PET-OMat-S v1.0.0, corrected to them), in the DFT code (69 atoms): 25 s on one H100.", "PBEsol points that relax a cluster, with the search for lower states (first steps chosen on PET-OMat-S v1.0.0, corrected to them), in the DFT code (69 atoms): 29 s on one H100.", "r²SCAN+rVV10 single points of a cluster lifted off its slab, with the search for lower states, in the DFT code, 2 runs (5 atoms): 10 to 12 s each on one H100.", "RPBE points that relax a cluster, with the search for lower states (first steps chosen on PET-MAD-S v1.6.0, corrected to them), in the DFT code (69 atoms): 26 s on one H100.", "PBEsol points that relax a cluster, with the search for lower states (first steps chosen on PET-MAD-S v1.6.0, corrected to them), in the DFT code (69 atoms): 46 s on one H100."]}